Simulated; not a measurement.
{"material": "amorphous As₄₄Te₅₆", "family": "chalcogenide glasses", "design": {"Ge": 0, "As": 44, "Sb": 0, "Si": 0, "Ga": 0, "chalcogens": {"Te": 100}}, "nominal_atomic_percent": {"As": 44, "Te": 56.0}, "method": "One small cell of this glass, which a learned potential quenched from the melt. r²SCAN-D3 in the DFT code relaxed the atoms without spin, in a cell whose volume the potential had set, and HSE06 was run on the result. A gap lies between a cell's highest filled and lowest empty levels at Γ. The gap without tail states leaves about four orbitals per hundred atoms out of each band. The formation energy is from the elements' crystals, with no correction. The quench is many orders of magnitude faster than any real melt's, and the glass has no hydrogen or pores, so a deposited film may be denser or lighter. This composition may crystallise or unmix when it is really melted. In tests r²SCAN-D3 lowered the potential's resting cells by 20 to 75 meV/atom, so the potential's structures are approximate.", "check_against_measurements": "None of these values has been checked against measurements.", "atoms_in_the_cell": {"As": 36, "Te": 46}, "shows_crystalline_order": false, "formation_energy_ev_per_atom": 0.112, "r2scan_gap_ev": 0.42, "r2scan_gap_without_tail_states_ev": 1.05, "hse06_gap_ev": 0.651, "hse06_gap_without_tail_states_ev": 1.385, "relaxation": {"converged": true, "steps": 16, "energy_change_ev": -2.845, "largest_force_left_ev_per_angstrom": 0.032}, "structure_from_the_learned_potential": {"cubic_cell_side_angstrom": 13.811, "positions_angstrom": {"As": [[12.482, 6.839, 7.309], [10.799, 3.247, 0.355], [6.43, 8.452, 1.521], [7.154, 6.863, 9.87], [1.641, 7.842, 12.234], [7.789, 11.171, 7.511], [12.656, 3.879, 3.23], [3.465, 0.701, 5.407], [3.042, 5.468, 7.939], [7.554, 13.53, 12.319], [9.22, 7.324, 8.506], [1.866, 10.127, 11.251], [3.991, 1.805, 11.789], [7.92, 7.092, 12.283], [2.062, 7.715, 8.411], [8.827, 10.347, 3.986], [0.031, 10.105, 1.398], [1.865, 1.832, 13.16], [0.003, 12.231, 0.077], [12.684, 2.083, 1.496], [6.278, 13.114, 7.242], [0.552, 4.396, 9.69], [10.725, 5.025, 2.121], [0.63, 13.362, 3.119], [9.276, 1.387, 9.152], [9.159, 1.859, 1.621], [5.86, 10.86, 1.763], [10.29, 5.36, 9.653], [8.577, 8.163, 2.794], [2.85, 7.549, 1.443], [0.739, 7.818, 6.313], [11.575, 10.667, 2.308], [8.928, 3.728, 3.263], [8.071, 11.901, 2.145], [11.039, 0.679, 2.743], [0.079, 0.949, 11.602]], "Te": [[1.171, 4.372, 13.348], [12.469, 3.092, 11.101], [10.563, 12.577, 6.014], [2.644, 11.528, 7.273], [9.742, 1.202, 11.78], [5.692, 10.86, 12.929], [1.492, 10.882, 3.441], [10.462, 6.483, 12.029], [3.99, 9.059, 7.102], [0.833, 0.59, 5.556], [11.267, 2.434, 4.92], [8.854, 5.911, 5.996], [8.659, 10.344, 11.193], [1.756, 5.795, 4.958], [2.929, 11.206, 13.428], [3.496, 13.423, 10.426], [3.992, 2.329, 7.451], [4.003, 4.882, 10.364], [6.802, 0.025, 3.429], [6.7, 9.908, 5.474], [8.032, 0.801, 5.899], [7.304, 4.59, 13.044], [4.138, 7.455, 11.374], [2.97, 0.189, 1.934], [0.074, 10.803, 8.13], [6.416, 10.079, 9.494], [7.89, 4.294, 9.782], [3.391, 2.476, 3.453], [6.872, 0.364, 9.664], [5.314, 6.237, 6.801], [11.144, 12.568, 0.469], [4.646, 7.889, 3.368], [13.207, 10.958, 11.663], [11.046, 13.241, 8.663], [6.266, 3.541, 6.346], [10.612, 9.489, 9.403], [13.678, 6.895, 10.431], [0.582, 7.063, 2.717], [3.48, 5.033, 0.934], [10.281, 8.819, 0.921], [13.072, 4.266, 7.384], [11.186, 6.958, 4.968], [6.81, 4.849, 1.974], [12.572, 10.58, 5.681], [1.353, 0.974, 9.292], [5.776, 1.141, 13.656]]}}, "structure_relaxed_by_dft": {"cubic_cell_side_angstrom": 13.811, "positions_angstrom": {"As": [[12.645, 6.511, 7.323], [11.144, 3.288, 0.61], [6.596, 8.587, 1.329], [7.379, 7.184, 10.672], [1.717, 7.513, 12.162], [7.489, 11.211, 7.385], [13.057, 3.387, 3.529], [3.727, 0.87, 5.372], [3.262, 5.784, 7.493], [7.325, 0.025, 12.73], [8.981, 7.302, 8.8], [1.899, 9.848, 11.343], [3.712, 2.046, 11.574], [8.517, 6.916, 12.878], [2.163, 7.946, 8.111], [8.778, 10.725, 3.818], [0.024, 10.308, 1.393], [1.833, 1.763, 13.188], [13.77, 12.335, 13.701], [12.826, 1.764, 1.612], [6.089, 13.219, 7.253], [0.63, 4.177, 9.981], [11.364, 4.971, 2.575], [0.648, 13.538, 3.419], [9.056, 1.228, 9.222], [9.378, 1.921, 1.599], [5.94, 10.958, 1.585], [10.257, 5.386, 9.734], [8.52, 8.421, 2.948], [3.053, 7.356, 1.086], [0.643, 7.763, 6.145], [11.539, 10.858, 2.152], [9.315, 3.782, 3.353], [8.126, 12.075, 1.865], [11.037, 0.438, 2.776], [13.648, 0.998, 11.875]], "Te": [[1.062, 4.26, 13.358], [12.331, 3.239, 11.405], [10.42, 12.632, 6.218], [2.24, 11.79, 6.988], [9.472, 1.337, 11.861], [5.459, 11.404, 12.801], [1.274, 10.941, 3.612], [10.911, 6.456, 12.047], [3.775, 9.428, 6.579], [1.038, 0.969, 5.697], [11.603, 1.757, 5.071], [9.019, 4.959, 5.987], [7.964, 10.157, 11.007], [1.599, 5.78, 4.702], [2.827, 10.693, 13.627], [3.313, 13.619, 10.233], [4.274, 2.49, 7.47], [3.98, 4.963, 9.928], [6.867, 0.312, 3.02], [6.493, 10.42, 5.064], [7.694, 0.826, 5.724], [7.548, 4.508, 13.297], [4.252, 7.327, 11.291], [3.096, 13.701, 2.552], [13.72, 10.733, 8.033], [5.794, 9.963, 8.955], [7.782, 4.491, 10.049], [3.726, 2.496, 3.3], [6.723, 0.137, 9.809], [5.593, 6.56, 6.653], [11.096, 12.53, 0.093], [4.762, 7.787, 3.051], [13.204, 10.674, 11.789], [10.993, 13.261, 8.894], [6.079, 3.872, 5.858], [10.156, 9.554, 9.418], [0.131, 6.774, 10.15], [0.796, 7.189, 2.474], [3.6, 4.81, 0.65], [10.569, 8.605, 1.293], [13.511, 4.039, 7.464], [11.146, 6.537, 5.117], [7.278, 5.025, 2.282], [11.946, 10.265, 6.01], [0.765, 0.696, 9.426], [5.392, 1.554, 13.594]]}}, "run_times": ["a learned potential's quench at 0.5 K/ps in LAMMPS, 4 melts to a run, 4 runs (400 atoms): 4,071 to 4,102 s each on 4 vCPUs (Intel Xeon).", "a learned potential's quench of 6 small cells in LAMMPS (82 atoms): 219 s on 4 vCPUs (AMD EPYC).", "r²SCAN-D3 relaxation, 6 runs (81 to 82 atoms): 141 to 440 s each on 16 vCPUs (AMD EPYC, Intel Xeon).", "r²SCAN-D3 single point, 6 runs (81 to 82 atoms): 9 to 15 s each on 16 vCPUs (AMD EPYC, Intel Xeon).", "HSE06 single point, 6 runs (81 to 82 atoms): 28 to 60 s each on 16 vCPUs (AMD EPYC, Intel Xeon)."]}